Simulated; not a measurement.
{"formula": "Mg3NbRh4", "space_group": "I4/mmm", "property": "plasma frequency and Fermi velocity", "method": {"name": "r²SCAN", "program": "The DFT code and BoltzTraP2 26.3.1", "known_error": "In our tests on 28 metals, its plasma frequencies missed the measured ones by 13% in the median and were mostly too high, most of all in the magnets Fe and FeSn, at 1.7 and 2.6 times the measured."}, "notes": ["BoltzTraP2 interpolated the bands from 380 irreducible k-points. The sums over the Fermi surface are at 300 K, without spin–orbit coupling. The plasma frequency is Drude's, unscreened. All electrons are taken to have one mean free path λ, which isn't calculated. Correlations that make electrons heavier are left out."], "caution": "The crystal's structure or ground state is in some doubt; see the notes after the results.", "structure": {"cell": {"a": 4.383, "c": 12.46}, "sites": [["Mg", "2a", 0, 0, 0], ["Mg", "4e", 0, 0, 0.2467], ["Nb", "2b", 0, 0, 0.5], ["Rh", "8g", 0, 0.5, 0.1222]], "relaxed_in": "r²SCAN", "starting_structure": "a guess, made by putting other elements into another crystal's structure, and relaxing or resizing it with learned potentials"}, "values": {"plasma_frequency_eV": 3.88, "rms_fermi_velocity_1e5_m_per_s": 5.4, "resistivity_times_mean_free_path_1e-16_ohm_m2": 18.9, "lowest_plasma_frequency_eV": 3.81, "highest_plasma_frequency_eV": 3.91, "resistivity_times_mean_free_path_along_best_axis_1e-16_ohm_m2": 17.6, "resistivity_times_mean_free_path_along_worst_axis_1e-16_ohm_m2": 19.6}, "ground_state": {"method": "r²SCAN", "program": "dft", "energy_above_hull_meV_per_atom": 0, "magnetic_order": "none"}, "notes_on_the_results": {"notes": ["The plasma frequency is 3.91 eV in the ab plane and 3.81 along c, with a root mean square of 3.88. On their own k-mesh, these sums have 0.29 states per eV and atom at the Fermi level.", "The resistivity times λ is 19.6 × 10⁻¹⁶ Ω m² in the ab plane and 17.6 along c, with a harmonic mean of 18.9.", "The remaining notes are on the crystal's structure and ground state.", "Learned potentials relaxed some other structures of this formula and put them higher, and DFT didn't calculate them, so one may still be lower."]}, "run_times": {"this_property": ["r²SCAN single point with band energies, 2 runs (8 atoms, 400 k-points): 14 s (bands at 87 k-points) and 18 s (bands at 161 k-points) on 4 vCPUs (AMD EPYC).", "r²SCAN single point with band energies, 3 runs (8 atoms, 400 k-points): from 10 s (bands at 380 k-points) to 11 s (bands at 320 k-points) on 16 vCPUs (AMD EPYC), summing to 32 s.", "BoltzTraP2, band interpolation and Boltzmann transport, 3 runs (8 atoms, 6 bands): from 6 s (87 irreducible k-points) to 8 s (161 irreducible k-points) on 4 vCPUs (AMD EPYC), summing to 21 s.", "Together these used 12 vCPU-minutes."]}}